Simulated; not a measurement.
{"reaction": "SiF4 + BBr3 → SiBrF3 + BBr2F", "what": "Exchange of ligands in the gas: F on Si changes places with Br on the B of BBr3.", "about": "One reaction of two uncharged molecules in the gas. The first is a precursor for atomic layer or chemical vapour deposition, a fragment of one or the product of its earlier exchanges, and the other a co-reactant, etchant, by-product or radical that it may meet. Such reactions run where doses overlap, and are only analogues of those on a surface. The reaction was listed by rule, so the same pair may react faster in another way, and its molecules may never have been made. Each is taken as a monomer, though some, such as BH3 and many of Al's, dimerise. Formulas show which atoms are joined, and no multiple bonds.", "method": {"program": "PySCF 2.15.1, in Gaussian basis sets with density fitting. Elements beyond Kr have scalar-relativistic core potentials, and lighter ones no relativity.", "search": "The learned potential OrbMol-v2 searched each molecule's shapes, conformers and spins. It sought the path from random guesses with the bonds half made, and by drawing the free molecules together, and followed each saddle down on both sides. Isomers of one complex are taken to interconvert freely.", "structures": "The lowest few forms of each molecule and the lowest path's saddles were relaxed in ωB97X-D3(BJ), in def2-TZVP with def2-SVP on C and H. So were that path's intermediates, and the reactants' complex and the deepest one where the potential binds them by over 34 kJ/mol, in one whole spin. That functional also gave the harmonic vibrations (by finite differences), the dipoles, the Mayer bond orders and the Hirshfeld charges, whose free atoms are spherical, spin-restricted Hartree–Fock ones.", "energies": "Single points on those structures in def2-TZVPD, with no counterpoise correction. ωB97M-V is the main method, and each molecule has the spin that is lowest in it. Open shells are unrestricted, and so is a singlet saddle, pair's complex or molecule with a partly filled d shell, where ωB97X-D3(BJ) finds that lower. Those states were tested for stability only in that functional, from which the others start. The d⁰ molecules of Cr, Ru and Os were tested too, unless a doubt says otherwise, but are taken as open shells only where all four functionals prefer that by 8 kJ/mol or more, since exact exchange favours it. Other singlet molecules are restricted and untested. r²SCAN has no exact exchange, and usually puts barriers too low. Spin–orbit coupling is left out, but for the levels of free O, OH and halogen atoms, which are from separate first-order PBE0 runs in our DFT code.", "CCSD(T)": "On restricted Hartree–Fock orbitals with a frozen core, in def2-TZVPP, plus MP2's change on going to def2-QZVPP. It isn't extrapolated to a complete basis. Transition metals' outer s and p shells, and the d shells of Ga to Br and In to I, are correlated in these valence bases with no counterpoise correction, which overbinds their saddles and complexes (by up to 26 kJ/mol, or 39%, in a few tests in MP2).", "thermal_terms": "Ideal gases at 1 bar, of rigid rotors with unscaled harmonic vibrations, each in one conformer. The entropy of modes under about 100 cm⁻¹ is damped by Grimme's formula. All the methods share these terms.", "rates": "Transition-state theory from the free reactants over each saddle, with Eckart's tunnelling. That is in series with their meeting, as hard spheres 5 Å across, and with the products' parting, by detailed balance with such a meeting (or for a single product, with its falling apart at kT/h). They're forward rates, in the limit of high pressure, with any complex in a steady state. An error of 10 kJ/mol changes one eightfold at 300 °C. The shared entropies' error can be tenfold too, and isn't in the spread."}, "known_errors": ["Against measurements on small molecules, ωB97M-V missed three of our five marks. Its reaction enthalpies are off by 7 kJ/mol on average (8%) in 27 cases with no transition metal, which passed, and by 20 (24%) in 14 with one, which missed. Its 16 rates of abstraction are off threefold on average, which passed. Its 12 other rates are off twentyfold, and their changes between like cases by 106%, which missed. The worst are its only two of transition metals: Ti(NMe2)4 with NH3 is ten million times too slow, for no known reason, and Fe(CO)4 with H2, which changes spin, 20,000 times too fast. Its 20 activation energies are off by 7 kJ/mol (42%), which missed. In that order CCSD(T), which lacks that Ti case, is off by 6%, 16%, elevenfold, eightfold and 21%. Four more cases have no calculated rate. Nearly all the rates are of silanes and germanes, and none is of Mo, W, Ru, Rh or Ir, nor of an exchange between centres, a silylation, an addition to an oxo or a transfer of O.", "In 47 random cases with a rate, most of them small, a separate search from other random starts gave one over ten times higher in 1 (2%), by 300,000 times, and over ten times lower in 2.", "DFT refines only the potential's lowest saddle for a stage, unless that fails. "], "molecules": {"SiF4": {"spin": "singlet", "reacting_bonds": ["Si–F 1.57 Å, order 1.20"], "charges_e": ["Si +0.69"], "dipole_D": 0.0, "symmetry_number": 12}, "BBr3": {"spin": "singlet", "reacting_bonds": ["B–Br 1.89 Å, order 1.38"], "charges_e": ["B +0.09"], "dipole_D": 0.0, "symmetry_number": 6}, "SiBrF3": {"spin": "singlet", "reacting_bonds": ["Si–Br 2.16 Å, order 1.27"], "charges_e": ["Si +0.56"], "dipole_D": 0.78, "symmetry_number": 3}, "BBr2F": {"spin": "singlet", "reacting_bonds": ["B–F 1.31 Å, order 1.29"], "charges_e": ["B +0.20"], "dipole_D": 0.29, "symmetry_number": 2}}, "reaction_enthalpy_at_298_K_kJ_mol": {"ωB97M-V": -9.0, "PW6B95-D3(BJ)": -5.9, "PBE0-D3(BJ)": -6.1, "r²SCAN-D4": -5.9, "CCSD(T)": 4.4, "range": "13.4 kJ/mol, of values near zero", "signs": "differ"}, "of_which_zero_point_kJ_mol": 0.5, "reaction_entropy_at_298_K_J_mol_K": 22.3, "ωB97M-V_reaction_free_energy_at_1_bar_kJ_mol": {"100 °C": -17.4, "200 °C": -19.7, "300 °C": -22.0, "400 °C": -24.3}, "paths": [{"whole_spin": "singlet", "tries": 192, "path": "The lowest found. A lower one may exist.", "stages": [{"saddle_between": "the reactants' complex and the products' complex, by descents in DFT", "imaginary_mode_cm-1": "106i", "enthalpy_over_the_free_reactants_at_298_K_kJ_mol": {"ωB97M-V": 106.5, "PW6B95-D3(BJ)": 109.6, "PBE0-D3(BJ)": 109.2, "r²SCAN-D4": 110.1, "CCSD(T)": 126.0, "range": "19.5 kJ/mol, 17% of their mean size", "signs": "agree"}, "of_which_zero_point_kJ_mol": 1.5, "entropy_at_298_K_J_mol_K": -160.9, "parting": ["Si–F 1.80 Å, order 0.65", "B–Br 2.07 Å, order 0.89"], "forming": ["Si–Br 2.48 Å, order 0.69", "B–F 1.56 Å, order 0.66"], "charge_on_the_first_reactants_atoms_e": -0.01, "structure_Å": "F 0.00 0.00 0.00; Si 1.07 -1.11 -0.30; F 0.03 -2.57 -0.16; F 2.35 -0.48 -0.99; F 1.74 -1.58 1.06; Br -0.33 -4.83 -1.84; B -0.74 -2.98 -1.45; Br -2.59 -2.47 -1.26; Br 0.35 -1.66 -2.60"}]}], "rates": {"°C": [100, 200, 300, 400], "log10_rate_constant_cm3_per_molecule_and_s": {"ωB97M-V": [-29.8, -26.5, -24.3, -22.8], "PW6B95-D3(BJ)": [-30.2, -26.9, -24.6, -23.0], "PBE0-D3(BJ)": [-30.2, -26.8, -24.6, -23.0], "r²SCAN-D4": [-30.3, -26.9, -24.7, -23.1], "CCSD(T)": [-32.5, -28.7, -26.1, -24.3], "range": [2.7, 2.2, 1.8, 1.5]}, "ωB97M-V_log10_chance_per_collision": [-20.2, -17.0, -14.8, -13.3], "ωB97M-V_limited_at_300_°C_by": "a saddle", "ωB97M-V_tunnelling_factor_at_the_highest_saddle": [1.0, 1.0, 1.0, 1.0]}, "run_times": ["search over shapes, conformers and spins, with the learned potential OrbMol-v2, 4 runs (4 to 5 atoms): 12 to 18 s each on 4 vCPUs (AMD EPYC).", "ωB97X-D3(BJ) relaxations and vibrations, and single points in four functionals, in PySCF, 4 runs (4 to 5 atoms): 58 to 130 s each on 8 vCPUs (AMD EPYC).", "search for a reaction's path, with the learned potential OrbMol-v2, 2 runs (9 atoms): 209 to 459 s each on 16 vCPUs (AMD EPYC).", "ωB97X-D3(BJ) saddle search and vibrations, and single points in four functionals, in PySCF (9 atoms): 2,191 s on 16 vCPUs (AMD EPYC).", "CCSD(T) in a triple-zeta basis, and MP2 in that and a quadruple-zeta one, in PySCF (9 atoms): 4,921 s on 32 vCPUs (Intel Xeon).", "CCSD(T) in a triple-zeta basis, and MP2 in that and a quadruple-zeta one, in PySCF, 4 runs (4 to 5 atoms): 74 to 186 s each on 8 vCPUs (AMD EPYC, Intel Xeon)."]}